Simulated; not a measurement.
{"series": "Solutes and the host's own atoms diffusing along the Σ11 (113)[1-10] symmetric tilt boundary of Ir (fcc)", "what_changes": "the moving element", "about": "These values are gathered from the members' own records, and the series may have further members that aren't given here. A pair of members is compared in the methods that have both. The methods disagree on it if two put it in opposite orders, each by more than any stated margin, and it's otherwise too close to tell if one is within that margin. Signs are counted likewise. A percentage is null where the mean size is within the margin. Agreement between methods doesn't show that they're right.", "quantities": [{"quantity": "activation energy in the easiest direction, in eV", "methods_and_checks": [{"for": ["H", "Li", "Be", "B", "C", "N", "O", "F", "Na", "Mg", "Al", "Si", "P", "S", "Cl", "Ar", "Ca", "Sc", "Ti", "V", "Cu", "Zn", "Ga", "Ge", "As", "Se", "Br", "Y", "Nb", "Mo", "Ru", "Rh", "Pd", "Ag", "In", "Sn", "Sb", "Te", "La", "Hf", "Ta", "W", "Re", "Ir's own atoms", "Pt", "Au", "Pb", "Bi", "Th"], "about": "r²SCAN forms and saddles in the DFT code, from a learned potential's search, with the other methods as single points on those structures, scaled to their own lattices. They're at 0 K, with one defect in a small periodic cell. Each activation energy counts from the lowest state in its own cell, so a boundary that binds the mover can have a higher one than the crystal and still carry more. H, B, C, N and O were made to travel only as interstitials. This sort missed its lab check, of activation energies in metals. Differences between guests in one metal were off by 0.41 eV, or 148% of their measured size. Differences between metals' self-diffusion were off by 0.50 eV, or 54% of their measured size. Most guests' measurements are of the triple product, which includes segregation, and were compared with the route's top over the guest in the perfect crystal. The median of three of our higher-energy boundaries stood for a polycrystal. Each was taken in its easiest direction, though a real polycrystal needs the harder ones too."}, {"for": ["Cr", "Mn", "Fe", "Co"], "about": "r²SCAN forms and saddles in the DFT code, from a learned potential's search, with the other methods as single points on those structures, scaled to their own lattices. They're at 0 K, with one defect in a small periodic cell. Each activation energy counts from the lowest state in its own cell, so a boundary that binds the mover can have a higher one than the crystal and still carry more. H, B, C, N and O were made to travel only as interstitials. This sort missed its lab check, of activation energies in metals. Differences between guests in one metal were off by 0.41 eV, or 148% of their measured size. Differences between metals' self-diffusion were off by 0.50 eV, or 54% of their measured size. Most guests' measurements are of the triple product, which includes segregation, and were compared with the route's top over the guest in the perfect crystal. The median of three of our higher-energy boundaries stood for a polycrystal. Each was taken in its easiest direction, though a real polycrystal needs the harder ones too."}], "members": [{"member": "H", "r²SCAN": 0.11, "PBEsol": 0.23, "RPBE": 0.15}, {"member": "Li", "r²SCAN": 2.75, "PBEsol": 2.99, "RPBE": 2.56}, {"member": "Be", "r²SCAN": 2.74, "PBEsol": 3.1, "RPBE": 2.6}, {"member": "B", "r²SCAN": 2.16, "PBEsol": 2.39, "RPBE": 2.04}, {"member": "C", "r²SCAN": 0.98, "PBEsol": 1.26, "RPBE": 0.95}, {"member": "N", "r²SCAN": 1.25, "PBEsol": 1.04, "RPBE": 1.05}, {"member": "O", "r²SCAN": 1.94, "PBEsol": 1.6, "RPBE": 1.78}, {"member": "F", "r²SCAN": 2.78, "PBEsol": 2.6, "RPBE": 2.51}, {"member": "Na", "r²SCAN": 2.89, "PBEsol": 3.09, "RPBE": 2.68}, {"member": "Mg", "r²SCAN": 2.8, "PBEsol": 3.0, "RPBE": 2.61}, {"member": "Al", "r²SCAN": 2.64, "PBEsol": 2.89, "RPBE": 2.46}, {"member": "Si", "r²SCAN": 2.7, "PBEsol": 3.0, "RPBE": 2.5}, {"member": "P", "r²SCAN": 2.25, "PBEsol": 2.68, "RPBE": 2.13}, {"member": "S", "r²SCAN": 2.38, "PBEsol": 2.77, "RPBE": 2.22}, {"member": "Cl", "r²SCAN": 2.4, "PBEsol": 2.62, "RPBE": 2.25}, {"member": "Ar", "r²SCAN": 3.43, "PBEsol": 3.37, "RPBE": 3.19}, {"member": "Ca", "r²SCAN": 3.36, "PBEsol": 3.31, "RPBE": 3.17}, {"member": "Sc", "r²SCAN": 2.89, "PBEsol": 3.1, "RPBE": 2.7}, {"member": "Ti", "r²SCAN": 2.67, "PBEsol": 2.93, "RPBE": 2.5}, {"member": "V", "r²SCAN": 2.74, "PBEsol": 3.0, "RPBE": 2.57}, {"member": "Cr", "r²SCAN": 2.66, "PBEsol": 3.03, "RPBE": 2.54}, {"member": "Mn", "r²SCAN": 2.66, "PBEsol": 2.9, "RPBE": 2.48}, {"member": "Fe", "r²SCAN": 2.66, "PBEsol": 2.9, "RPBE": 2.48}, {"member": "Co", "r²SCAN": 2.76, "PBEsol": 3.08, "RPBE": 2.58}, {"member": "Cu", "r²SCAN": 2.72, "PBEsol": 2.98, "RPBE": 2.51}, {"member": "Zn", "r²SCAN": 2.7, "PBEsol": 2.9, "RPBE": 2.49}, {"member": "Ga", "r²SCAN": 2.65, "PBEsol": 2.85, "RPBE": 2.45}, {"member": "Ge", "r²SCAN": 2.62, "PBEsol": 2.86, "RPBE": 2.41}, {"member": "As", "r²SCAN": 2.56, "PBEsol": 2.83, "RPBE": 2.37}, {"member": "Se", "r²SCAN": 2.38, "PBEsol": 2.69, "RPBE": 2.23}, {"member": "Br", "r²SCAN": 2.7, "PBEsol": 2.75, "RPBE": 2.49}, {"member": "Y", "r²SCAN": 3.57, "PBEsol": 3.51, "RPBE": 3.28}, {"member": "Nb", "r²SCAN": 2.76, "PBEsol": 3.03, "RPBE": 2.58}, {"member": "Mo", "r²SCAN": 2.78, "PBEsol": 3.05, "RPBE": 2.64}, {"member": "Ru", "r²SCAN": 2.72, "PBEsol": 3.0, "RPBE": 2.56}, {"member": "Rh", "r²SCAN": 2.66, "PBEsol": 2.9, "RPBE": 2.49}, {"member": "Pd", "r²SCAN": 2.71, "PBEsol": 2.93, "RPBE": 2.53}, {"member": "Ag", "r²SCAN": 2.77, "PBEsol": 3.02, "RPBE": 2.61}, {"member": "In", "r²SCAN": 2.71, "PBEsol": 2.95, "RPBE": 2.55}, {"member": "Sn", "r²SCAN": 2.54, "PBEsol": 2.78, "RPBE": 2.37}, {"member": "Sb", "r²SCAN": 2.48, "PBEsol": 2.71, "RPBE": 2.3}, {"member": "Te", "r²SCAN": 2.42, "PBEsol": 2.67, "RPBE": 2.26}, {"member": "La", "r²SCAN": 4.51, "PBEsol": 4.4, "RPBE": 4.15}, {"member": "Hf", "r²SCAN": 2.9, "PBEsol": 3.13, "RPBE": 2.71}, {"member": "Ta", "r²SCAN": 2.73, "PBEsol": 3.01, "RPBE": 2.56}, {"member": "W", "r²SCAN": 2.91, "PBEsol": 3.15, "RPBE": 2.75}, {"member": "Re", "r²SCAN": 3.08, "PBEsol": 3.31, "RPBE": 2.89}, {"member": "Ir's own atoms", "r²SCAN": 2.58, "PBEsol": 2.83, "RPBE": 2.4}, {"member": "Pt", "r²SCAN": 2.64, "PBEsol": 2.89, "RPBE": 2.47}, {"member": "Au", "r²SCAN": 2.71, "PBEsol": 2.97, "RPBE": 2.55}, {"member": "Pb", "r²SCAN": 2.67, "PBEsol": 2.85, "RPBE": 2.56}, {"member": "Bi", "r²SCAN": 2.66, "PBEsol": 2.79, "RPBE": 2.57}, {"member": "Th", "r²SCAN": 4.42, "PBEsol": 4.34, "RPBE": 4.02}], "agreement": {"margin": 0.05, "PBEsol against r²SCAN": {"on_each_member's_sign": {"agree": 53, "disagree": 0}, "on_each_pair's_order": {"agree": 1052, "disagree": 36, "too_close_to_tell": 290}, "mean_difference": 0.191, "mean_absolute_difference_as_percent_of_the_mean_size": 8.7, "mean_absolute_difference_in_changes_between_members_as_percent_of_their_mean_size": 26.5}, "RPBE against r²SCAN": {"on_each_member's_sign": {"agree": 53, "disagree": 0}, "on_each_pair's_order": {"agree": 1080, "disagree": 2, "too_close_to_tell": 296}, "mean_difference": -0.178, "mean_absolute_difference_as_percent_of_the_mean_size": 6.7, "mean_absolute_difference_in_changes_between_members_as_percent_of_their_mean_size": 10.8}}}, {"quantity": "segregation energy of the lowest state, in eV (negative where it's bound)", "methods_and_checks": [{"for": ["H", "Li", "Be", "B", "C", "N", "O", "F", "Na", "Mg", "Al", "Si", "P", "S", "Cl", "Ar", "Ca", "Sc", "Ti", "V", "Cu", "Zn", "Ga", "Ge", "As", "Se", "Br", "Y", "Nb", "Mo", "Ru", "Rh", "Pd", "Ag", "In", "Sn", "Sb", "Te", "La", "Hf", "Ta", "W", "Re", "Pt", "Au", "Pb", "Bi", "Th"], "about": "r²SCAN forms and saddles in the DFT code, from a learned potential's search, with the other methods as single points on those structures, scaled to their own lattices. They're at 0 K, with one defect in a small periodic cell. Each activation energy counts from the lowest state in its own cell, so a boundary that binds the mover can have a higher one than the crystal and still carry more. H, B, C, N and O were made to travel only as interstitials. This sort missed its lab check, of activation energies in metals. Differences between guests in one metal were off by 0.41 eV, or 148% of their measured size. Differences between metals' self-diffusion were off by 0.50 eV, or 54% of their measured size. Most guests' measurements are of the triple product, which includes segregation, and were compared with the route's top over the guest in the perfect crystal. The median of three of our higher-energy boundaries stood for a polycrystal. Each was taken in its easiest direction, though a real polycrystal needs the harder ones too."}, {"for": ["Cr", "Mn", "Fe", "Co"], "about": "r²SCAN forms and saddles in the DFT code, from a learned potential's search, with the other methods as single points on those structures, scaled to their own lattices. They're at 0 K, with one defect in a small periodic cell. Each activation energy counts from the lowest state in its own cell, so a boundary that binds the mover can have a higher one than the crystal and still carry more. H, B, C, N and O were made to travel only as interstitials. This sort missed its lab check, of activation energies in metals. Differences between guests in one metal were off by 0.41 eV, or 148% of their measured size. Differences between metals' self-diffusion were off by 0.50 eV, or 54% of their measured size. Most guests' measurements are of the triple product, which includes segregation, and were compared with the route's top over the guest in the perfect crystal. The median of three of our higher-energy boundaries stood for a polycrystal. Each was taken in its easiest direction, though a real polycrystal needs the harder ones too."}], "members": [{"member": "H", "r²SCAN": -0.43, "PBEsol": -0.38, "RPBE": -0.39}, {"member": "Li", "r²SCAN": -0.14, "PBEsol": -0.15, "RPBE": -0.13}, {"member": "Be", "r²SCAN": -0.25, "PBEsol": -0.26, "RPBE": -0.23}, {"member": "B", "r²SCAN": -1.12, "PBEsol": -1.25, "RPBE": -1.04}, {"member": "C", "r²SCAN": -0.56, "PBEsol": -0.66, "RPBE": -0.5}, {"member": "N", "r²SCAN": -0.5, "PBEsol": -0.61, "RPBE": -0.43}, {"member": "O", "r²SCAN": -0.61, "PBEsol": -0.71, "RPBE": -0.64}, {"member": "F", "r²SCAN": -1.23, "PBEsol": -1.09, "RPBE": -1.08}, {"member": "Na", "r²SCAN": -0.39, "PBEsol": -0.41, "RPBE": -0.42}, {"member": "Mg", "r²SCAN": -0.21, "PBEsol": -0.24, "RPBE": -0.23}, {"member": "Al", "r²SCAN": -0.21, "PBEsol": -0.23, "RPBE": -0.2}, {"member": "Si", "r²SCAN": -0.54, "PBEsol": -0.54, "RPBE": -0.51}, {"member": "P", "r²SCAN": -0.98, "PBEsol": -0.98, "RPBE": -0.88}, {"member": "S", "r²SCAN": -0.9, "PBEsol": -0.88, "RPBE": -0.8}, {"member": "Cl", "r²SCAN": -1.03, "PBEsol": -1.13, "RPBE": -1.02}, {"member": "Ar", "r²SCAN": -1.95, "PBEsol": -1.69, "RPBE": -1.85}, {"member": "Ca", "r²SCAN": -1.06, "PBEsol": -0.78, "RPBE": -1.03}, {"member": "Sc", "r²SCAN": -0.28, "PBEsol": -0.3, "RPBE": -0.29}, {"member": "Ti", "r²SCAN": 0.01, "PBEsol": 0.0, "RPBE": 0.0}, {"member": "V", "r²SCAN": 0.0, "PBEsol": -0.01, "RPBE": -0.01}, {"member": "Cr", "r²SCAN": 0.0, "PBEsol": -0.01, "RPBE": 0.0}, {"member": "Mn", "r²SCAN": -0.11, "PBEsol": -0.05, "RPBE": -0.07}, {"member": "Fe", "r²SCAN": -0.15, "PBEsol": -0.11, "RPBE": -0.12}, {"member": "Co", "r²SCAN": -0.12, "PBEsol": -0.11, "RPBE": -0.1}, {"member": "Cu", "r²SCAN": -0.22, "PBEsol": -0.23, "RPBE": -0.21}, {"member": "Zn", "r²SCAN": -0.24, "PBEsol": -0.26, "RPBE": -0.23}, {"member": "Ga", "r²SCAN": -0.34, "PBEsol": -0.36, "RPBE": -0.32}, {"member": "Ge", "r²SCAN": -0.57, "PBEsol": -0.58, "RPBE": -0.53}, {"member": "As", "r²SCAN": -0.85, "PBEsol": -0.83, "RPBE": -0.76}, {"member": "Se", "r²SCAN": -0.92, "PBEsol": -0.87, "RPBE": -0.8}, {"member": "Br", "r²SCAN": -1.42, "PBEsol": -1.03, "RPBE": -1.21}, {"member": "Y", "r²SCAN": -1.31, "PBEsol": -1.03, "RPBE": -1.18}, {"member": "Nb", "r²SCAN": -0.09, "PBEsol": -0.11, "RPBE": -0.09}, {"member": "Mo", "r²SCAN": -0.04, "PBEsol": -0.05, "RPBE": -0.04}, {"member": "Ru", "note": "For Ru in place of Ir, with one Ir vacancy, in the perfect crystal: the final single point at its highest point in any direction is magnetic, which lowers it by 0.11 eV in r²SCAN, and it wasn't relaxed in that state.", "r²SCAN": -0.01, "PBEsol": 0.0, "RPBE": 0.0}, {"member": "Rh", "r²SCAN": -0.04, "PBEsol": -0.03, "RPBE": -0.04}, {"member": "Pd", "r²SCAN": -0.23, "PBEsol": -0.22, "RPBE": -0.23}, {"member": "Ag", "r²SCAN": -0.44, "PBEsol": -0.43, "RPBE": -0.43}, {"member": "In", "r²SCAN": -0.46, "PBEsol": -0.49, "RPBE": -0.46}, {"member": "Sn", "r²SCAN": -0.45, "PBEsol": -0.47, "RPBE": -0.43}, {"member": "Sb", "r²SCAN": -0.63, "PBEsol": -0.65, "RPBE": -0.6}, {"member": "Te", "r²SCAN": -0.88, "PBEsol": -0.88, "RPBE": -0.82}, {"member": "La", "r²SCAN": -3.05, "PBEsol": -2.66, "RPBE": -2.73}, {"member": "Hf", "r²SCAN": -0.3, "PBEsol": -0.34, "RPBE": -0.32}, {"member": "Ta", "r²SCAN": -0.06, "PBEsol": -0.1, "RPBE": -0.08}, {"member": "W", "r²SCAN": -0.05, "PBEsol": -0.05, "RPBE": -0.05}, {"member": "Re", "note": "For Re in place of Ir, with one Ir vacancy, in the perfect crystal: the final single point at its highest point in any direction is magnetic, which lowers it by 0.19 eV in r²SCAN and 0.07 eV in RPBE, and it wasn't relaxed in that state.", "r²SCAN": -0.05, "PBEsol": -0.05, "RPBE": -0.05}, {"member": "Pt", "r²SCAN": -0.18, "PBEsol": -0.18, "RPBE": -0.17}, {"member": "Au", "r²SCAN": -0.43, "PBEsol": -0.43, "RPBE": -0.42}, {"member": "Pb", "r²SCAN": -0.75, "PBEsol": -0.71, "RPBE": -0.78}, {"member": "Bi", "r²SCAN": -0.97, "PBEsol": -0.87, "RPBE": -1.0}, {"member": "Th", "r²SCAN": -2.93, "PBEsol": -2.6, "RPBE": -2.58}], "agreement": {"margin": 0.05, "PBEsol against r²SCAN": {"on_each_member's_sign": {"agree": 43, "disagree": 0, "too_close_to_tell": 9}, "on_each_pair's_order": {"agree": 1177, "disagree": 12, "too_close_to_tell": 137}, "mean_difference": 0.0304, "mean_absolute_difference_as_percent_of_the_mean_size": 11.1, "mean_absolute_difference_in_changes_between_members_as_percent_of_their_mean_size": 17.0}, "RPBE against r²SCAN": {"on_each_member's_sign": {"agree": 44, "disagree": 0, "too_close_to_tell": 8}, "on_each_pair's_order": {"agree": 1187, "disagree": 0, "too_close_to_tell": 139}, "mean_difference": 0.0412, "mean_absolute_difference_as_percent_of_the_mean_size": 8.3, "mean_absolute_difference_in_changes_between_members_as_percent_of_their_mean_size": 11.3}}}, {"quantity": "activation energy in the easiest direction less the perfect crystal's, in eV", "methods_and_checks": [{"for": ["H", "Li", "Be", "B", "C", "N", "O", "F", "Na", "Mg", "Al", "Si", "P", "S", "Cl", "Ar", "Ca", "Sc", "Ti", "V", "Cu", "Zn", "Ga", "Ge", "As", "Se", "Br", "Y", "Nb", "Mo", "Ru", "Rh", "Pd", "Ag", "In", "Sn", "Sb", "Te", "La", "Hf", "Ta", "W", "Re", "Ir's own atoms", "Pt", "Au", "Pb", "Bi", "Th"], "about": "r²SCAN forms and saddles in the DFT code, from a learned potential's search, with the other methods as single points on those structures, scaled to their own lattices. They're at 0 K, with one defect in a small periodic cell. Each activation energy counts from the lowest state in its own cell, so a boundary that binds the mover can have a higher one than the crystal and still carry more. H, B, C, N and O were made to travel only as interstitials. This sort missed its lab check, of activation energies in metals. Differences between guests in one metal were off by 0.41 eV, or 148% of their measured size. Differences between metals' self-diffusion were off by 0.50 eV, or 54% of their measured size. Most guests' measurements are of the triple product, which includes segregation, and were compared with the route's top over the guest in the perfect crystal. The median of three of our higher-energy boundaries stood for a polycrystal. Each was taken in its easiest direction, though a real polycrystal needs the harder ones too."}, {"for": ["Cr", "Mn", "Fe", "Co"], "about": "r²SCAN forms and saddles in the DFT code, from a learned potential's search, with the other methods as single points on those structures, scaled to their own lattices. They're at 0 K, with one defect in a small periodic cell. Each activation energy counts from the lowest state in its own cell, so a boundary that binds the mover can have a higher one than the crystal and still carry more. H, B, C, N and O were made to travel only as interstitials. This sort missed its lab check, of activation energies in metals. Differences between guests in one metal were off by 0.41 eV, or 148% of their measured size. Differences between metals' self-diffusion were off by 0.50 eV, or 54% of their measured size. Most guests' measurements are of the triple product, which includes segregation, and were compared with the route's top over the guest in the perfect crystal. The median of three of our higher-energy boundaries stood for a polycrystal. Each was taken in its easiest direction, though a real polycrystal needs the harder ones too."}], "members": [{"member": "H", "r²SCAN": -0.19, "PBEsol": -0.19, "RPBE": -0.16}, {"member": "Li", "r²SCAN": -1.38, "PBEsol": -1.45, "RPBE": -1.33}, {"member": "Be", "r²SCAN": -0.77, "PBEsol": -0.75, "RPBE": -0.69}, {"member": "B", "r²SCAN": -0.24, "PBEsol": -0.11, "RPBE": -0.22}, {"member": "C", "r²SCAN": -0.57, "PBEsol": -0.48, "RPBE": -0.54}, {"member": "N", "r²SCAN": -1.01, "PBEsol": -1.07, "RPBE": -0.96}, {"member": "O", "r²SCAN": -0.92, "PBEsol": -1.05, "RPBE": -0.85}, {"member": "F", "r²SCAN": -0.16, "PBEsol": -0.67, "RPBE": -0.3}, {"member": "Na", "r²SCAN": -1.24, "PBEsol": -1.37, "RPBE": -1.13}, {"member": "Mg", "r²SCAN": -1.46, "PBEsol": -1.59, "RPBE": -1.36}, {"member": "Al", "r²SCAN": -1.47, "PBEsol": -1.56, "RPBE": -1.39}, {"member": "Si", "r²SCAN": -0.51, "PBEsol": -0.6, "RPBE": -0.48}, {"member": "P", "r²SCAN": 0.12, "PBEsol": 0.09, "RPBE": 0.08}, {"member": "S", "r²SCAN": -0.33, "PBEsol": -0.25, "RPBE": -0.4}, {"member": "Cl", "r²SCAN": -0.79, "PBEsol": -0.85, "RPBE": -0.73}, {"member": "Ar", "r²SCAN": 0.27, "PBEsol": -0.1, "RPBE": 0.24}, {"member": "Ca", "r²SCAN": -0.42, "PBEsol": -0.84, "RPBE": -0.35}, {"member": "Sc", "r²SCAN": -1.29, "PBEsol": -1.44, "RPBE": -1.21}, {"member": "Ti", "r²SCAN": -1.76, "PBEsol": -1.87, "RPBE": -1.65}, {"member": "V", "r²SCAN": -1.61, "PBEsol": -1.72, "RPBE": -1.54}, {"member": "Cr", "r²SCAN": -1.68, "PBEsol": -1.52, "RPBE": -1.47}, {"member": "Mn", "r²SCAN": -1.61, "PBEsol": -1.65, "RPBE": -1.51}, {"member": "Fe", "r²SCAN": -1.48, "PBEsol": -1.53, "RPBE": -1.4}, {"member": "Co", "r²SCAN": -1.31, "PBEsol": -1.28, "RPBE": -1.23}, {"member": "Cu", "r²SCAN": -1.3, "PBEsol": -1.38, "RPBE": -1.3}, {"member": "Zn", "r²SCAN": -1.41, "PBEsol": -1.53, "RPBE": -1.38}, {"member": "Ga", "r²SCAN": -1.3, "PBEsol": -1.44, "RPBE": -1.28}, {"member": "Ge", "r²SCAN": -0.88, "PBEsol": -1.01, "RPBE": -0.89}, {"member": "As", "r²SCAN": -0.42, "PBEsol": -0.6, "RPBE": -0.51}, {"member": "Se", "r²SCAN": -0.74, "PBEsol": -0.89, "RPBE": -0.84}, {"member": "Br", "r²SCAN": -0.39, "PBEsol": -0.85, "RPBE": -0.49}, {"member": "Y", "r²SCAN": -0.13, "PBEsol": -0.55, "RPBE": -0.18}, {"member": "Nb", "r²SCAN": -1.6, "PBEsol": -1.7, "RPBE": -1.52}, {"member": "Mo", "r²SCAN": -1.85, "PBEsol": -1.92, "RPBE": -1.73}, {"member": "Ru", "note": "For Ru in place of Ir, with one Ir vacancy, in the perfect crystal: the final single point at its highest point in any direction is magnetic, which lowers it by 0.11 eV in r²SCAN, and it wasn't relaxed in that state.", "r²SCAN": -1.7, "PBEsol": -1.91, "RPBE": -1.7}, {"member": "Rh", "r²SCAN": -1.67, "PBEsol": -1.8, "RPBE": -1.57}, {"member": "Pd", "r²SCAN": -1.46, "PBEsol": -1.61, "RPBE": -1.38}, {"member": "Ag", "r²SCAN": -1.27, "PBEsol": -1.39, "RPBE": -1.17}, {"member": "In", "r²SCAN": -1.23, "PBEsol": -1.32, "RPBE": -1.12}, {"member": "Sn", "r²SCAN": -1.34, "PBEsol": -1.43, "RPBE": -1.25}, {"member": "Sb", "r²SCAN": -1.27, "PBEsol": -1.38, "RPBE": -1.2}, {"member": "Te", "r²SCAN": -1.14, "PBEsol": -1.25, "RPBE": -1.08}, {"member": "La", "r²SCAN": 1.52, "PBEsol": 1.01, "RPBE": 1.31}, {"member": "Hf", "r²SCAN": -1.28, "PBEsol": -1.4, "RPBE": -1.2}, {"member": "Ta", "r²SCAN": -1.65, "PBEsol": -1.73, "RPBE": -1.55}, {"member": "W", "r²SCAN": -1.96, "PBEsol": -2.01, "RPBE": -1.83}, {"member": "Re", "note": "For Re in place of Ir, with one Ir vacancy, in the perfect crystal: the final single point at its highest point in any direction is magnetic, which lowers it by 0.19 eV in r²SCAN and 0.07 eV in RPBE, and it wasn't relaxed in that state.", "r²SCAN": -1.91, "PBEsol": -2.14, "RPBE": -1.89}, {"member": "Ir's own atoms", "r²SCAN": -1.75, "PBEsol": -1.88, "RPBE": -1.66}, {"member": "Pt", "r²SCAN": -1.52, "PBEsol": -1.64, "RPBE": -1.43}, {"member": "Au", "r²SCAN": -1.25, "PBEsol": -1.37, "RPBE": -1.17}, {"member": "Pb", "r²SCAN": -0.95, "PBEsol": -1.11, "RPBE": -0.82}, {"member": "Bi", "r²SCAN": -0.83, "PBEsol": -1.04, "RPBE": -0.69}, {"member": "Th", "r²SCAN": 1.42, "PBEsol": 0.96, "RPBE": 1.16}], "agreement": {"margin": 0.05, "PBEsol against r²SCAN": {"on_each_member's_sign": {"agree": 52, "disagree": 1}, "on_each_pair's_order": {"agree": 1236, "disagree": 26, "too_close_to_tell": 116}, "mean_difference": -0.134, "mean_absolute_difference_as_percent_of_the_mean_size": 13.6, "mean_absolute_difference_in_changes_between_members_as_percent_of_their_mean_size": 19.4}, "RPBE against r²SCAN": {"on_each_member's_sign": {"agree": 53, "disagree": 0}, "on_each_pair's_order": {"agree": 1262, "disagree": 4, "too_close_to_tell": 112}, "mean_difference": 0.0402, "mean_absolute_difference_as_percent_of_the_mean_size": 7.2, "mean_absolute_difference_in_changes_between_members_as_percent_of_their_mean_size": 11.6}}}, {"quantity": "activation energy of that mover's dilute flux in the easiest direction less the perfect crystal's, in eV (with the segregation energy counted)", "methods_and_checks": [{"for": ["H", "Li", "Be", "B", "C", "N", "O", "F", "Na", "Mg", "Al", "Si", "P", "S", "Cl", "Ar", "Ca", "Sc", "Ti", "V", "Cu", "Zn", "Ga", "Ge", "As", "Se", "Br", "Y", "Nb", "Mo", "Ru", "Rh", "Pd", "Ag", "In", "Sn", "Sb", "Te", "La", "Hf", "Ta", "W", "Re", "Pt", "Au", "Pb", "Bi", "Th"], "about": "r²SCAN forms and saddles in the DFT code, from a learned potential's search, with the other methods as single points on those structures, scaled to their own lattices. They're at 0 K, with one defect in a small periodic cell. Each activation energy counts from the lowest state in its own cell, so a boundary that binds the mover can have a higher one than the crystal and still carry more. H, B, C, N and O were made to travel only as interstitials. This sort missed its lab check, of activation energies in metals. Differences between guests in one metal were off by 0.41 eV, or 148% of their measured size. Differences between metals' self-diffusion were off by 0.50 eV, or 54% of their measured size. Most guests' measurements are of the triple product, which includes segregation, and were compared with the route's top over the guest in the perfect crystal. The median of three of our higher-energy boundaries stood for a polycrystal. Each was taken in its easiest direction, though a real polycrystal needs the harder ones too."}, {"for": ["Cr", "Mn", "Fe", "Co"], "about": "r²SCAN forms and saddles in the DFT code, from a learned potential's search, with the other methods as single points on those structures, scaled to their own lattices. They're at 0 K, with one defect in a small periodic cell. Each activation energy counts from the lowest state in its own cell, so a boundary that binds the mover can have a higher one than the crystal and still carry more. H, B, C, N and O were made to travel only as interstitials. This sort missed its lab check, of activation energies in metals. Differences between guests in one metal were off by 0.41 eV, or 148% of their measured size. Differences between metals' self-diffusion were off by 0.50 eV, or 54% of their measured size. Most guests' measurements are of the triple product, which includes segregation, and were compared with the route's top over the guest in the perfect crystal. The median of three of our higher-energy boundaries stood for a polycrystal. Each was taken in its easiest direction, though a real polycrystal needs the harder ones too."}], "members": [{"member": "H", "r²SCAN": -0.62, "PBEsol": -0.57, "RPBE": -0.55}, {"member": "Li", "r²SCAN": -1.52, "PBEsol": -1.6, "RPBE": -1.46}, {"member": "Be", "r²SCAN": -1.02, "PBEsol": -1.01, "RPBE": -0.92}, {"member": "B", "r²SCAN": -1.36, "PBEsol": -1.37, "RPBE": -1.26}, {"member": "C", "r²SCAN": -1.12, "PBEsol": -1.14, "RPBE": -1.04}, {"member": "N", "r²SCAN": -1.51, "PBEsol": -1.68, "RPBE": -1.39}, {"member": "O", "r²SCAN": -1.53, "PBEsol": -1.77, "RPBE": -1.49}, {"member": "F", "r²SCAN": -1.39, "PBEsol": -1.76, "RPBE": -1.37}, {"member": "Na", "r²SCAN": -1.63, "PBEsol": -1.78, "RPBE": -1.55}, {"member": "Mg", "r²SCAN": -1.67, "PBEsol": -1.83, "RPBE": -1.6}, {"member": "Al", "r²SCAN": -1.68, "PBEsol": -1.79, "RPBE": -1.59}, {"member": "Si", "r²SCAN": -1.05, "PBEsol": -1.14, "RPBE": -1.0}, {"member": "P", "r²SCAN": -0.86, "PBEsol": -0.89, "RPBE": -0.81}, {"member": "S", "r²SCAN": -1.23, "PBEsol": -1.13, "RPBE": -1.2}, {"member": "Cl", "r²SCAN": -1.82, "PBEsol": -1.98, "RPBE": -1.74}, {"member": "Ar", "r²SCAN": -1.68, "PBEsol": -1.79, "RPBE": -1.61}, {"member": "Ca", "r²SCAN": -1.49, "PBEsol": -1.62, "RPBE": -1.38}, {"member": "Sc", "r²SCAN": -1.57, "PBEsol": -1.73, "RPBE": -1.5}, {"member": "Ti", "r²SCAN": -1.75, "PBEsol": -1.87, "RPBE": -1.65}, {"member": "V", "r²SCAN": -1.61, "PBEsol": -1.73, "RPBE": -1.54}, {"member": "Cr", "r²SCAN": -1.68, "PBEsol": -1.54, "RPBE": -1.47}, {"member": "Mn", "r²SCAN": -1.72, "PBEsol": -1.7, "RPBE": -1.58}, {"member": "Fe", "r²SCAN": -1.63, "PBEsol": -1.64, "RPBE": -1.51}, {"member": "Co", "r²SCAN": -1.43, "PBEsol": -1.39, "RPBE": -1.33}, {"member": "Cu", "r²SCAN": -1.53, "PBEsol": -1.61, "RPBE": -1.5}, {"member": "Zn", "r²SCAN": -1.65, "PBEsol": -1.79, "RPBE": -1.61}, {"member": "Ga", "r²SCAN": -1.65, "PBEsol": -1.8, "RPBE": -1.6}, {"member": "Ge", "r²SCAN": -1.45, "PBEsol": -1.59, "RPBE": -1.42}, {"member": "As", "r²SCAN": -1.27, "PBEsol": -1.43, "RPBE": -1.27}, {"member": "Se", "r²SCAN": -1.65, "PBEsol": -1.76, "RPBE": -1.64}, {"member": "Br", "r²SCAN": -1.82, "PBEsol": -1.89, "RPBE": -1.71}, {"member": "Y", "r²SCAN": -1.43, "PBEsol": -1.58, "RPBE": -1.35}, {"member": "Nb", "r²SCAN": -1.69, "PBEsol": -1.81, "RPBE": -1.61}, {"member": "Mo", "r²SCAN": -1.89, "PBEsol": -1.96, "RPBE": -1.77}, {"member": "Ru", "note": "For Ru in place of Ir, with one Ir vacancy, in the perfect crystal: the final single point at its highest point in any direction is magnetic, which lowers it by 0.11 eV in r²SCAN, and it wasn't relaxed in that state.", "r²SCAN": -1.7, "PBEsol": -1.91, "RPBE": -1.7}, {"member": "Rh", "r²SCAN": -1.71, "PBEsol": -1.84, "RPBE": -1.62}, {"member": "Pd", "r²SCAN": -1.69, "PBEsol": -1.84, "RPBE": -1.61}, {"member": "Ag", "r²SCAN": -1.71, "PBEsol": -1.82, "RPBE": -1.6}, {"member": "In", "r²SCAN": -1.69, "PBEsol": -1.81, "RPBE": -1.58}, {"member": "Sn", "r²SCAN": -1.78, "PBEsol": -1.9, "RPBE": -1.68}, {"member": "Sb", "r²SCAN": -1.9, "PBEsol": -2.03, "RPBE": -1.81}, {"member": "Te", "r²SCAN": -2.02, "PBEsol": -2.14, "RPBE": -1.9}, {"member": "La", "r²SCAN": -1.53, "PBEsol": -1.65, "RPBE": -1.42}, {"member": "Hf", "r²SCAN": -1.58, "PBEsol": -1.74, "RPBE": -1.51}, {"member": "Ta", "r²SCAN": -1.72, "PBEsol": -1.83, "RPBE": -1.63}, {"member": "W", "r²SCAN": -2.0, "PBEsol": -2.07, "RPBE": -1.88}, {"member": "Re", "note": "For Re in place of Ir, with one Ir vacancy, in the perfect crystal: the final single point at its highest point in any direction is magnetic, which lowers it by 0.19 eV in r²SCAN and 0.07 eV in RPBE, and it wasn't relaxed in that state.", "r²SCAN": -1.96, "PBEsol": -2.19, "RPBE": -1.93}, {"member": "Pt", "r²SCAN": -1.69, "PBEsol": -1.82, "RPBE": -1.61}, {"member": "Au", "r²SCAN": -1.68, "PBEsol": -1.8, "RPBE": -1.59}, {"member": "Pb", "r²SCAN": -1.7, "PBEsol": -1.82, "RPBE": -1.6}, {"member": "Bi", "r²SCAN": -1.8, "PBEsol": -1.91, "RPBE": -1.69}, {"member": "Th", "r²SCAN": -1.51, "PBEsol": -1.64, "RPBE": -1.42}], "agreement": {"margin": 0.05, "PBEsol against r²SCAN": {"on_each_member's_sign": {"agree": 52, "disagree": 0}, "on_each_pair's_order": {"agree": 990, "disagree": 28, "too_close_to_tell": 308}, "mean_difference": -0.105, "mean_absolute_difference_as_percent_of_the_mean_size": 7.5, "mean_absolute_difference_in_changes_between_members_as_percent_of_their_mean_size": 30.7}, "RPBE against r²SCAN": {"on_each_member's_sign": {"agree": 52, "disagree": 0}, "on_each_pair's_order": {"agree": 1035, "disagree": 2, "too_close_to_tell": 289}, "mean_difference": 0.0802, "mean_absolute_difference_as_percent_of_the_mean_size": 5.1, "mean_absolute_difference_in_changes_between_members_as_percent_of_their_mean_size": 14.8}}}]}